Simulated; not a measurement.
{"material": "Pm-3m NdCd(110) on Pnma GdScO₃(100)", "family": "metals on semiconductors and insulators", "design": {"substrate": "GdScO3", "film": "NdCd", "fit": 1}, "method": "One abrupt interface between two stoichiometric slabs in vacuum, at 0 K, with the film strained to the substrate. Indices are on the axes of each space group's standard setting. Each crystal was relaxed beforehand in r²SCAN+rVV10 in VASP. The learned potential PET-MAD ranked its faces and endings, and with D3 chose the arrangement, and but for magnetic metals and some other magnets set the film's thinning and inner displacements and each slab's far face, which DFT holds as they are. r²SCAN+rVV10 in our DFT code (PAW, 480 eV, dipole correction) relaxed up to 6 Å on each side of the interface, and the same atoms of each slab alone, for up to three pairs of endings. The values are those of the pair with the highest work of separation less the cost of its two cuts, which is the potential's less what the bare slabs gain in DFT. Band edges are those of the unstrained bulk crystals in HSE06, plus any spin–orbit shift from r²SCAN in VASP, lined up by the atoms' potentials in each slab's middle, and followed to the interface along any field there.", "check_against_measurements": {"summary": "The barriers were compared with published measurements on 249 pairs, whatever face was measured and with a pair's two barriers related by its measured gap, and were 0.45 eV off for electrons and 0.53 for holes (root mean square), with the largest misses on wide gaps. Their differences between two substrates under one metal beat predicting none, though for electrons only narrowly without the gaps of over 5 eV, but those between two metals on one substrate didn't: they were 0.44 eV off against 0.38, though 70% of those measured at 0.2 eV or more had the right sign. The works were compared with those of 62 pairs, mostly from liquid drops on ceramics or glass and then raised by 28% (the median by which the solid metals' calculated surface energies exceed their liquids' measured surface tensions), and were 0.76 J/m² too high on average, most of all on nitrides, SiC and diamond, and their differences were worse than predicting none (1.04 against 0.54 J/m²). The dipole is unchecked. Where two metals' barriers were calculated to differ by 0.65 eV or more, the measured difference was typically a third of that, so a ranking of metals is the calculation's, and may not hold in real contacts. The 25 electron barriers that were calculated at 0.6 eV or less, with 1.5 eV or more for holes, were 0.5 eV too low on average. About a fifth of the library was added after this comparison: most of its magnets, ordered alloys and semimetals, every crystal of over 24 atoms, and those with Pr, Nd or a noble gas. Eleven electron barriers with those metals, seven of them Cr's, were then 0.77 eV off, or 0.43 without Cr on BN, which was 2.2 eV too low. Three more were stopped unfinished.", "properties": {"electron barrier": {"bar": "missed, with an error in a change of substrate of 0.63 eV, against a bar of 0.40 and 1.31 for predicting no change", "least_change_taken_as_resolved": "0.65 eV"}, "hole barrier": {"bar": "missed, with an error in a change of substrate of 0.80 eV, against a bar of 0.40 and 1.71 for predicting no change", "least_change_taken_as_resolved": "0.8 eV"}}, "failed": {"a barrier's change between two metals on one substrate": "an error of 0.44 eV, against a bar of 0.40 and 0.38 for predicting no change", "work of separation": "an error in a change of 1.04 J/m², against a bar of 0.45 and 0.54 for predicting no change"}}, "known_limit": "Against measurements of liquid metals on crystals with a gap, this method's works of separation did worse than predicting no change. They are those of ideal, clean faces, and can be many times the measured ones, above all on diamond, SiC and nitrides. Where our DFT code holds a lanthanide's 4f shell in the core, it uses pslibrary's PAW files with an added f projector. That projector was set by agreement with VASP, so a repeat in VASP isn't wholly independent.", "warnings": ["The 4f electrons of Nd and Gd are held in the core, as for a trivalent atom, by pslibrary's PAW files with an added f projector that was set by agreement with VASP.", "Nothing tests how far the two crystals would react in time, or whether this interface could be grown. Other faces, endings or oxygen contents can give very different values."], "substrate": {"formula": "GdScO3", "space_group": "Pnma", "lattice_lengths_A": [5.74, 7.91, 5.451], "face": "(100)", "cells_in_the_ending": 1, "outer_planes_before_relaxing": "O₂, GdO at 0.8 Å, Sc₂O at 1.2 Å, Gd at 1.5 Å", "on_the_relaxed_bare_face": "each element's outermost atom lies at a depth of 0.0 Å for O, 0.7 Å for Gd and 0.9 Å for Sc", "hse06_gap_eV": 6.28, "r2scan_rvv10_gap_without_spin_orbit_coupling_eV": 5.03, "spin_orbit_coupling_included": true, "bare_ionisation_energy_eV": 7.05, "bare_electron_affinity_eV": 0.76}, "film": {"formula": "NdCd", "space_group": "Pm-3m", "lattice_lengths_A": [3.823, 3.823, 3.823], "face": "(110)", "cells_in_the_ending": 1, "outer_planes_before_relaxing": "NdCd, NdCd at 2.7 Å", "on_the_relaxed_bare_face": "each element's outermost atom lies at a depth of 0.0 Å for Cd and 0.0 Å for Nd", "note": "The lattice lengths are the unstrained crystal's, and the bare levels the strained film's.", "bare_work_function_eV": 3.5}, "fit": "2 cells of NdCd(110) on 1 of GdScO₃(100), with [1-10] along [001], in 43.1 Å² and 90 atoms; the film is strained by +3.5% and +0.8% in the plane and −2.6% along its normal", "values": {"electron_barrier_eV": 2.09, "hole_barrier_eV": 4.19, "work_of_separation_J_per_m2": 1.76, "shortest_distance_across_A": 2.27, "interface_dipole_eV": 0.64}, "standard_errors": {}, "definitions": {"electron_barrier_eV": "The substrate's conduction edge less the Fermi level.", "hole_barrier_eV": "The Fermi level less the substrate's valence edge.", "work_of_separation_J_per_m2": "The energy to part the interface into two relaxed slabs, with the film still strained.", "shortest_distance_across_A": "The shortest distance between an atom of the substrate and one of the film.", "interface_dipole_eV": "How far joining raises the film's levels against the substrate's, from where a common vacuum level puts them."}, "search": ["the learned potential PET-MAD, with D3's dispersion, relaxed 32 placings, and has a work of separation of 1.83 J/m² for this one", "GdScO₃ ends, before relaxing and in one cell of its face, in O₂, GdO at 0.8 Å, Sc₂O at 1.2 Å, Gd at 1.5 Å", "NdCd ends, before relaxing and in one cell of its face, in NdCd, NdCd at 2.7 Å", "the potential has no spin, and was given Y in place of Gd and La in place of Nd"], "other_endings": [], "bonding": "shortest distance across 2.27 Å (Nd–O, the film's atom first); contacts within 1.17 times their covalent radii and 0.7 Å of both atoms' shortest: Nd–O 4.6 per nm² at 2.27 Å, Cd–Gd 2.3 per nm² at 3.53 Å, Cd–Sc 4.6 per nm² at 3.65 Å", "structure": {"cell_A": [[5.451, 0.0, 0.0], [0.0, 7.91, 0.0], [0.0, 0.0, 46.08]], "symbols": "O O Gd O Sc Sc O Gd O O O O Gd O Sc Sc O Gd O O O O Gd O Sc Sc O Gd O O O O Gd O Sc Sc O Gd O O O O Gd O Sc Sc O Gd O O O O Gd O Sc Sc O Gd O O O O Gd O Sc Sc O Gd O O Nd Cd Nd Cd Nd Cd Nd Cd Nd Cd Nd Cd Nd Cd Nd Cd Nd Cd Nd Cd", "substrate_atoms": 70, "positions_from_the_learned_potential_A": [[3.46, 3.82, 6.99], [3.46, 0.14, 6.99], [2.82, 5.93, 7.67], [0.58, 1.98, 7.43], [5.28, 0.12, 7.84], [5.28, 3.84, 7.84], [4.93, 5.93, 8.0], [2.66, 1.98, 7.98], [1.58, 4.5, 8.93], [1.58, 7.36, 8.93], [4.43, 3.44, 9.58], [4.43, 0.51, 9.58], [0.15, 5.93, 10.26], [2.0, 1.98, 10.25], [2.69, 0.02, 10.61], [2.69, 3.94, 10.61], [3.4, 5.93, 10.85], [5.34, 1.98, 11.0], [1.07, 4.5, 11.76], [1.07, 7.37, 11.76], [3.77, 3.44, 12.35], [3.77, 0.51, 12.35], [2.63, 5.93, 13.11], [0.68, 1.98, 13.17], [0.0, 0.0, 13.46], [0.0, 3.95, 13.46], [4.77, 5.93, 13.76], [2.83, 1.98, 13.82], [1.68, 4.47, 14.58], [1.68, 7.4, 14.58], [4.41, 3.44, 15.22], [4.41, 0.51, 15.22], [0.1, 5.93, 15.98], [2.05, 1.98, 16.04], [2.73, 0.0, 16.33], [2.73, 3.95, 16.33], [3.41, 5.93, 16.63], [5.35, 1.98, 16.69], [1.04, 4.47, 17.45], [1.04, 7.4, 17.45], [3.77, 3.44, 18.09], [3.77, 0.51, 18.09], [2.63, 5.93, 18.85], [0.68, 1.98, 18.91], [0.0, 0.0, 19.2], [0.0, 3.95, 19.2], [4.77, 5.93, 19.5], [2.83, 1.98, 19.56], [1.68, 4.47, 20.32], [1.68, 7.4, 20.32], [4.4, 3.42, 20.95], [4.41, 0.52, 20.95], [0.11, 5.94, 21.69], [2.05, 1.98, 21.81], [2.74, 7.89, 22.02], [2.74, 3.97, 22.02], [3.43, 5.93, 22.36], [5.33, 1.97, 22.39], [1.06, 4.5, 23.18], [1.06, 7.37, 23.18], [3.84, 3.45, 23.77], [3.84, 0.5, 23.76], [2.67, 5.93, 24.5], [0.57, 1.98, 24.57], [0.03, 7.83, 24.91], [0.03, 4.03, 24.91], [4.77, 5.93, 25.16], [2.68, 1.98, 24.96], [1.93, 4.19, 25.79], [1.93, 7.66, 25.79], [2.29, 3.95, 39.09], [5.02, 5.93, 38.86], [5.01, 3.94, 36.21], [2.28, 5.93, 36.46], [2.28, 3.95, 33.54], [5.01, 5.93, 33.54], [5.06, 3.9, 30.8], [2.34, 5.92, 30.81], [2.24, 3.94, 28.01], [4.93, 5.92, 28.25], [2.29, 7.91, 39.09], [5.02, 1.97, 38.86], [5.01, 7.9, 36.21], [2.28, 1.98, 36.46], [2.28, 7.9, 33.54], [5.01, 1.97, 33.54], [5.06, 0.02, 30.8], [2.37, 1.97, 30.82], [2.25, 7.91, 28.01], [4.81, 1.97, 27.82]], "relaxed_positions_A": [[3.46, 3.82, 6.99], [3.46, 0.14, 6.99], [2.82, 5.93, 7.67], [0.58, 1.98, 7.43], [5.28, 0.12, 7.84], [5.28, 3.84, 7.84], [4.93, 5.93, 8.0], [2.66, 1.98, 7.98], [1.58, 4.5, 8.93], [1.58, 7.36, 8.93], [4.43, 3.44, 9.58], [4.43, 0.51, 9.58], [0.15, 5.93, 10.26], [2.0, 1.98, 10.25], [2.69, 0.02, 10.61], [2.69, 3.94, 10.61], [3.4, 5.93, 10.85], [5.34, 1.98, 11.0], [1.07, 4.5, 11.76], [1.07, 7.37, 11.76], [3.77, 3.44, 12.35], [3.77, 0.51, 12.35], [2.63, 5.93, 13.11], [0.68, 1.98, 13.17], [0.0, 0.0, 13.46], [0.0, 3.95, 13.46], [4.77, 5.93, 13.76], [2.83, 1.98, 13.82], [1.68, 4.47, 14.58], [1.68, 7.4, 14.58], [4.41, 3.44, 15.22], [4.41, 0.51, 15.22], [0.1, 5.93, 15.98], [2.05, 1.98, 16.04], [2.73, 0.0, 16.33], [2.73, 3.95, 16.33], [3.41, 5.93, 16.63], [5.35, 1.98, 16.69], [1.04, 4.47, 17.45], [1.04, 7.4, 17.45], [3.77, 3.44, 18.09], [3.77, 0.51, 18.09], [2.63, 5.93, 18.85], [0.68, 1.98, 18.91], [0.0, 0.0, 19.2], [0.0, 3.95, 19.2], [4.77, 5.93, 19.5], [2.83, 1.98, 19.56], [1.68, 4.47, 20.32], [1.68, 7.4, 20.32], [4.4, 3.44, 20.93], [4.4, 0.51, 20.93], [0.12, 5.93, 21.72], [2.08, 1.98, 21.83], [2.75, 7.9, 22.05], [2.75, 3.96, 22.05], [3.4, 5.93, 22.34], [5.34, 1.98, 22.43], [1.07, 4.45, 23.19], [1.07, 7.41, 23.19], [3.85, 3.47, 23.78], [3.85, 0.48, 23.78], [2.69, 5.93, 24.55], [0.56, 1.98, 24.61], [0.06, 7.84, 24.96], [0.06, 4.02, 24.96], [4.83, 5.93, 25.15], [2.69, 1.98, 25.05], [1.93, 4.19, 25.84], [1.93, 7.67, 25.84], [2.22, 3.95, 38.95], [4.95, 5.93, 38.72], [4.94, 3.94, 36.07], [2.21, 5.93, 36.32], [2.21, 3.95, 33.4], [4.94, 5.93, 33.4], [4.97, 3.91, 30.75], [2.25, 5.93, 30.78], [2.2, 3.95, 28.08], [4.89, 5.93, 28.25], [2.22, 7.91, 38.95], [4.95, 1.97, 38.72], [4.94, 7.9, 36.07], [2.21, 1.98, 36.32], [2.21, 7.9, 33.4], [4.94, 1.97, 33.4], [4.97, 0.03, 30.75], [2.31, 1.97, 30.77], [2.2, 7.91, 28.08], [4.77, 1.97, 27.9]], "largest_force_eV_per_A": 0.043}, "run_times": ["structure search with the learned potential PET-MAD and D3 (90 atoms): 212 s on 16 vCPUs (AMD EPYC).", "r²SCAN+rVV10 potentials and edges of a bulk crystal in our DFT code (20 atoms): 10 s on 16 vCPUs (AMD EPYC).", "HSE06 band edges of a bulk crystal in our DFT code (20 atoms): 62 s on 60 vCPUs (AMD EPYC).", "r²SCAN+rVV10 relaxation of a slab in our DFT code, 2 runs (70 to 90 atoms): 115 to 1,032 s each on 16 vCPUs (AMD EPYC).", "r²SCAN+rVV10 single point of a slab in our DFT code, 2 runs (70 to 90 atoms): 111 to 653 s each on 16 vCPUs (AMD EPYC).", "r²SCAN+rVV10 relaxation of a slab in our DFT code (20 atoms): 49 s on 16 vCPUs (AMD EPYC).", "r²SCAN+rVV10 single point of a slab in our DFT code (20 atoms): 19 s on 16 vCPUs (AMD EPYC)."]}